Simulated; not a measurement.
{"formula": "Ta7Se12", "space_group": "C2/m", "property": "magnetic ground state among collinear orders", "method": {"name": "r²SCAN+rVV10", "program": "dft", "known_error": "On metals with no moment on V to Ni or in an f shell in our tests, it told rightly whether a magnet has a net moment or is an antiferromagnet in 4 of 7, gave moments to 7 of 18 that have no magnetic order, and made weak magnets' moments several times too large. Its competing phases and elements may have used one too. Put on one zero, their energies agreed within 0.13 meV per atom in nine of ten, but about one magnetic run in fifty ended in another state."}, "notes": ["The moments are spins alone, and a site's is that within a sphere whose radius is about 0.4 of its atom's shortest bond.", "A label such as Ta1 counts that element's sites, in the structure's order.", "The values with spin–orbit coupling rest on a further run, with no atom moved and the spins started along c. All the others leave it out.", "The polarisation is averaged over about 0.1 eV.", "The magnetic orders were compared without spin–orbit coupling, which is strong on Ta, and can change which is lowest.", "r²SCAN+rVV10 can give a metal moments that are too large, or that the real one lacks, and can choose the wrong order."], "caution": "Some of these results are doubtful; see the notes after them.", "structure": {"cell": {"a": 5.961, "b": 10.325, "c": 13.169, "beta": 98.68}, "sites": [["Ta", "2a", 0, 0, 0], ["Ta", "4i", 0.0838, 0, 0.251], ["Ta", "8j", 0.0839, 0.3334, 0.2516], ["Se", "4i", 0.2065, 0, 0.6214], ["Se", "4i", 0.2979, 0, 0.8788], ["Se", "8j", 0.2096, 0.1692, 0.1213], ["Se", "8j", 0.2073, 0.3335, 0.6214]], "relaxed_in": "r²SCAN+rVV10", "starting_structure": "a guess, made by putting other elements into another crystal's structure, and relaxing or resizing it with learned potentials"}, "values": {"magnetic_order": "ferromagnetic", "kind_of_order_is_decided_in_this_method": false, "net_moment_μB_per_formula_unit": 0.59, "magnetisation_T": 0.017, "site_moments_μB": {"Ta1": 0.57}, "spin_polarisation_at_fermi_level_percent": 26, "with_spin_orbit": {"sizes_of_spin_moments_μB": {"Ta": {"from": 0.03, "to": 0.53}}, "net_spin_moment_μB_per_formula_unit": 0.45}, "without_it_on_the_same_k_points": {"sizes_of_spin_moments_μB": {"Ta": {"from": 0.02, "to": 0.58}}, "net_spin_moment_μB_per_formula_unit": 0.6}, "list_of_orders": [{"order": "parallel spins", "energy_meV_per_magnetic_atom": 0}, {"order": "spins opposed in none of the Ta1–Ta1 pairs at 5.96 Å and all at 13.18 Å", "energy_meV_per_magnetic_atom": 0.1}, {"order": "spins opposed in 2/3 of the Ta1–Ta1 pairs at 5.96 Å and none at 13.18 Å", "energy_meV_per_magnetic_atom": 13.9}, {"order": "spins opposed in 2/3 of the Ta1–Ta1 pairs at 5.96 Å and all at 13.18 Å", "energy_meV_per_magnetic_atom": 14.2}]}, "ground_state": {"method": "r²SCAN+rVV10", "program": "dft", "energy_above_hull_meV_per_atom": 0}, "notes_on_the_results": {"notes": ["By their coarse meshes of k-points, the list's energies can be several meV off.", "The magnetic order is undecided, since the lowest states are too close to rank with confidence. One of them has opposed spins and no net moment, and the values are for another.", "No state is clearly lower than this one, of those found from eight collinear starts. The list's distances and energies, per magnetic atom, are from rougher runs with fewer k-points, on the structure relaxed from parallel spins. With the two compared states relaxed and with the full k-points, the best other state lies 0.3 meV per magnetic atom lower. That is so slight that parallel spins are shown by convention. The list leaves out further states, from +16.0 up. The atoms that count as magnetic here are 1/7 of the Ta."]}}